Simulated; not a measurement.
{"subject": "Diffusion of O along the Σ7 (321)[-111] symmetric tilt boundary of Au (fcc)", "series": ["Solutes and the host's own atoms diffusing along the Σ7 (321)[-111] symmetric tilt boundary of Au (fcc), in which the moving element changes", "Diffusion of O along grain boundaries of Au (fcc), in which the boundary changes", "Diffusion of O along the Σ7 (321)[-111] symmetric tilt boundary of metals, in which the host changes"], "method": "Plane-wave PAW r²SCAN, at a cutoff of 540 eV, with no spin–orbit coupling, zero-point energy, tunnelling or entropy. The periodic cell has 132 sites and one defect, 9.2 Å from its images. Its size is fixed, as are the atoms at its second boundary, 12.4 Å away. The perfect crystal's cell has 108 sites, and meshes that are about as dense. A learned potential proposed the defect's forms and the hops between them, some of several atoms at once, within about 4.5 Å of the boundary. An optimiser of ours then relaxed on r²SCAN's forces the forms that might be lowest, and the forms and saddles of the lowest routes, aiming at 0.03 eV/Å, on 4 k-points and with a Gaussian smearing of 0.25 eV. Those runs had no spin. Hops in which atoms pass from site to site in a ring round the cell were left out. Each relaxed hop was traced from end to end, in steps that move no atom by more than about 1 Å, so a short one may have no points but its ends and its top. No frequencies were calculated. Each energy is a single point on 24 k-points, with a search for lower electronic states, extrapolated from a smearing of 0.15 eV. There the program solves a few k-points and interpolates to the rest, and the search's trials take a coarser mesh. The other methods are such single points on r²SCAN's deciding structures, on 24 k-points, scaled to their own volume of Au: PBEsol (510 eV, lengths × 0.9893) and RPBE (510 eV, lengths × 1.0183). Lengths, charges and moments are r²SCAN's. A route is a chain of hops that carries O on without end, at least partly along the named direction, and its migration barrier is its highest point over that defect's lowest form. Each activation energy counts from the lowest state in its own cell, so where the boundary binds the mover it can have a higher one than the crystal and still carry more. An activation energy adds the cost of forming that defect from the lowest state of O in the same cell, with the host's atoms taken from or given to the perfect crystal. O was made to travel only as an interstitial.", "known_errors": "In random cases without a gap, a second search, twice as hard and on another potential, changed the easiest direction's value by 0.03 eV on average (2% of the mean value), and by over 0.1 eV in 4 of 32, and the other direction's by 0.02 eV on average (1% of the mean value), and by over 0.1 eV in 3 of 32. In tests, mostly of metals' grain boundaries, a new search in a cell of about twice the area changed the easiest direction's value by 0.15 eV on average (8% of the mean value), and by over 0.1 eV in 7 of 12, and the other direction's by 0.13 eV on average (6% of the mean value), and by over 0.1 eV in 3 of 11. One ordered boundary or interface at 0 K isn't a real one, which is more disordered and has many routes.", "lab_check": "This sort missed its lab check, of activation energies in metals. Differences between guests in one metal were off by 0.41 eV, or 148% of their measured size. Differences between metals' self-diffusion were off by 0.50 eV, or 54% of their measured size. Most guests' measurements are of the triple product, which includes segregation, and were compared with the route's top over the guest in the perfect crystal. The median of three of our higher-energy boundaries stood for a polycrystal. Each was taken in its easiest direction, though a real polycrystal needs the harder ones too.", "clean_boundary": {"method": "r²SCAN", "crystal": "fcc", "sigma": 7, "disorientation_deg": 38.21, "energy_J_m2": 0.347, "excess_volume_A": 0.29, "work_of_separation_J_m2": 1.75, "roomiest_hole_radius_A": 2.3, "roomiest_hole_radius_in_the_bulk_A": 2.06, "repeat_in_coincidence_cells": 1, "found_by": "A search of 2,826 trials on interatomic potentials, ranked by the learned PET-MAD, varied the grains' slide, the boundary's number of atoms and its repeat, at the crystal's composition. r²SCAN relaxed the lowest candidates, and this is the lowest of those that ended soundly, or the simplest that ties with it."}, "in_the_perfect_crystal": [{"defect": "O on a site", "searched": {"PET-MAD": {"starts": 5, "forms": 1}, "r²SCAN": {"forms": 1}}, "forms": [{"form": "A", "O": {"neighbours_A": {"Au": [2.16, 2.16, 2.17]}, "next_atom_beyond_those_A": 3.16, "Voronoi_volume_A3": 16.8, "from_the_nearest_Au_site_A": 1.29, "Bader_charge_e": -0.84}, "over_the_lowest_form_eV": {"r²SCAN": 0.0}}], "lowest_form_over_the_lowest_state_of_O_here_eV": {"r²SCAN": 0.04, "PBEsol": 0.0, "RPBE": 0.0}}, {"defect": "O as an interstitial", "searched": {"PET-MAD": {"starts": 23, "forms": 2, "paths": 8}, "r²SCAN": {"forms": 2, "paths": 6}}, "forms": [{"form": "A", "O": {"neighbours_A": {"Au": [2.14, 2.14, 2.14, 2.15]}, "next_atom_beyond_those_A": 3.41, "Voronoi_volume_A3": 13.9, "Bader_charge_e": -0.89}, "over_the_lowest_form_eV": {"r²SCAN": 0.0}}, {"form": "B", "O": {"neighbours_A": {"Au": [2.3, 2.3, 2.3, 2.31, 2.31, 2.31]}, "next_atom_beyond_those_A": 3.54, "Voronoi_volume_A3": 12.2, "Bader_charge_e": -0.92}, "over_the_lowest_form_eV": {"r²SCAN": 0.53}}], "lowest_form_over_the_lowest_state_of_O_here_eV": {"r²SCAN": 0.0, "PBEsol": 0.03, "RPBE": 0.05}, "main_hops": [{"hop": 1, "between_forms": ["A", "B"], "atoms_that_move_A": [["O", 1.79]], "O_at_the_top": {"neighbours_A": {"Au": [2.15, 2.16, 2.17]}, "next_atom_beyond_those_A": 2.54, "Voronoi_volume_A3": 12.6, "Bader_charge_e": -0.9}, "top_over_its_two_ends_eV": {"r²SCAN": [0.57, 0.04]}, "top_over_the_lowest_form_eV": {"r²SCAN": 0.57}}], "lowest_route_in_any_direction": {"hops_in_a_repeat": 2, "repeat_A": 2.91, "highest_hop": 1, "migration_barrier_eV": {"r²SCAN": 0.57, "PBEsol": 0.6, "RPBE": 0.51}}}], "at_the_boundary": [{"defect": "O on a site", "searched": {"PET-MAD": {"starts": 24, "forms": 9}, "r²SCAN": {"forms": 3}}, "forms": [{"form": "A", "O": {"height_A": 0.33, "neighbours_A": {"Au": [2.13, 2.16, 2.21]}, "next_atom_beyond_those_A": 2.94, "Voronoi_volume_A3": 17.0, "from_the_nearest_Au_site_A": 1.23, "Bader_charge_e": -0.85}, "host_atoms_well_off_their_sites": 1, "over_the_lowest_form_eV": {"r²SCAN": 0.0}}], "lowest_form_over_the_lowest_state_of_O_here_eV": {"r²SCAN": 0.14, "PBEsol": 0.14, "RPBE": 0.1}}, {"defect": "O as an interstitial", "searched": {"PET-MAD": {"starts": 80, "forms": 27, "paths": 386}, "r²SCAN": {"forms": 6, "paths": 8, "further_tops_looked_at": 15}}, "forms": [{"form": "A", "O": {"height_A": 0.35, "neighbours_A": {"Au": [2.13, 2.15, 2.16]}, "next_atom_beyond_those_A": 2.65, "Voronoi_volume_A3": 14.9, "Bader_charge_e": -0.85}, "over_the_lowest_form_eV": {"r²SCAN": 0.0}}, {"form": "B", "O": {"height_A": 0.02, "neighbours_A": {"Au": [2.2, 2.21, 2.24, 2.27, 2.5]}, "next_atom_beyond_those_A": 3.34, "Voronoi_volume_A3": 14.3, "Bader_charge_e": -0.87}, "over_the_lowest_form_eV": {"r²SCAN": 0.0}}, {"form": "C", "O": {"height_A": 0.55, "neighbours_A": {"Au": [2.14, 2.18, 2.21, 2.46]}, "next_atom_beyond_those_A": 2.77, "Voronoi_volume_A3": 14.7, "Bader_charge_e": -0.86}, "over_the_lowest_form_eV": {"r²SCAN": 0.13}}, {"form": "D", "O": {"height_A": 0.89, "neighbours_A": {"Au": [2.18, 2.21, 2.25, 2.33, 2.44]}, "next_atom_beyond_those_A": 3.14, "Voronoi_volume_A3": 14.1, "Bader_charge_e": -0.88}, "over_the_lowest_form_eV": {"r²SCAN": 0.26}}], "lowest_form_over_the_lowest_state_of_O_here_eV": {"r²SCAN": 0.0, "PBEsol": 0.0, "RPBE": 0.0}, "main_hops": [{"hop": 1, "between_forms": ["A", "A"], "atoms_that_move_A": [["O", 3.64]], "O_at_the_top": {"height_A": 0.81, "neighbours_A": {"Au": [2.25, 2.35, 2.45, 2.6, 2.61, 2.61, 2.69, 2.88, 2.94]}, "next_atom_beyond_those_A": 3.33, "Voronoi_volume_A3": 13.5, "Bader_charge_e": -0.84}, "top_over_its_two_ends_eV": {"r²SCAN": [0.29, 0.29]}, "top_over_the_lowest_form_eV": {"r²SCAN": 0.29}}, {"hop": 2, "between_forms": ["C", "D"], "atoms_that_move_A": [["O", 1.17]], "O_at_the_top": {"height_A": 0.73, "neighbours_A": {"Au": [2.16, 2.2, 2.31, 2.42, 2.62, 2.74]}, "next_atom_beyond_those_A": 3.18, "Voronoi_volume_A3": 14.1, "Bader_charge_e": -0.87}, "top_over_its_two_ends_eV": {"r²SCAN": [0.17, 0.03]}, "top_over_the_lowest_form_eV": {"r²SCAN": 0.29}}, {"hop": 3, "between_forms": ["B", "C"], "atoms_that_move_A": [["O", 2.16], ["Au", 0.9]], "O_at_the_top": {"height_A": 0.67, "neighbours_A": {"Au": [2.23, 2.3, 2.42, 2.48, 2.72, 2.73, 2.74, 2.83]}, "next_atom_beyond_those_A": 3.25, "Voronoi_volume_A3": 13.7, "Bader_charge_e": -0.84}, "top_over_its_two_ends_eV": {"r²SCAN": [0.29, 0.17]}, "top_over_the_lowest_form_eV": {"r²SCAN": 0.3}}, {"hop": 4, "between_forms": ["B", "D"], "atoms_that_move_A": [["O", 2.12]], "O_at_the_top": {"height_A": 0.56, "neighbours_A": {"Au": [2.11, 2.12, 2.18]}, "next_atom_beyond_those_A": 2.72, "Voronoi_volume_A3": 14.7, "Bader_charge_e": -0.87}, "top_over_its_two_ends_eV": {"r²SCAN": [0.42, 0.16]}, "top_over_the_lowest_form_eV": {"r²SCAN": 0.43}}], "lowest_route_along_[-111]": {"hops_in_a_repeat": 2, "repeat_A": {"[-111]": 7.14, "[1-45]": 0.0}, "highest_hop": 1, "migration_barrier_eV": {"r²SCAN": 0.29, "PBEsol": 0.22, "RPBE": 0.32}}, "lowest_route_along_[1-45]": {"hops_in_a_repeat": 3, "repeat_A": {"[-111]": 2.38, "[1-45]": 4.46}, "highest_hop": 4, "migration_barrier_eV": {"r²SCAN": 0.43, "PBEsol": 0.53, "RPBE": 0.38}}}], "result": {"in the perfect crystal": {"carried_in_r²SCAN_by": "O as an interstitial", "activation_energy_eV": {"r²SCAN": 0.57, "PBEsol": 0.62, "RPBE": 0.56}}, "along [-111]": {"carried_in_r²SCAN_by": "O as an interstitial", "activation_energy_eV": {"r²SCAN": 0.29, "PBEsol": 0.22, "RPBE": 0.32}}, "along [1-45]": {"carried_in_r²SCAN_by": "O as an interstitial", "activation_energy_eV": {"r²SCAN": 0.43, "PBEsol": 0.53, "RPBE": 0.38}}, "segregation_energy_eV_negative_if_bound": {"r²SCAN": -0.38, "PBEsol": -0.59, "RPBE": -0.32}, "easiest_top_over_the_lowest_state_in_the_perfect_crystal_eV": {"r²SCAN": -0.09, "PBEsol": -0.38, "RPBE": 0.0}, "easiest_direction_less_the_perfect_crystal_eV": {"r²SCAN": -0.28, "PBEsol": -0.41, "RPBE": -0.24}, "agreement": "The methods agree on the sign. In r²SCAN, PBEsol and RPBE the activation energy is lower along the boundary. They span 0.17 eV, or 41% of the largest.", "with_the_segregation_energy_counted": {"about": "That difference plus the segregation energy is the change in the activation energy of the flux of O, while it's dilute and in equilibrium with the perfect crystal. A strongly bound one soon fills its sites, and then gains less.", "easiest_direction_less_the_perfect_crystal_eV": {"r²SCAN": -0.66, "PBEsol": -1.0, "RPBE": -0.56}, "agreement": "The methods agree on the sign. In r²SCAN, PBEsol and RPBE that flux has a lower activation energy along the boundary. They span 0.44 eV, or 44% of the largest."}, "log10_rates": {"about": "The common logarithm of (kT/h) exp(−E/kT), per second, with that activation energy as E. The prefactor is assumed, and entropies and correlation are left out, so it may be off by a few powers of ten.", "at_100_C": {"easiest direction": {"r²SCAN": 9.0, "PBEsol": 9.9, "RPBE": 8.6, "spread": 1.3}, "perfect crystal": {"r²SCAN": 5.2, "PBEsol": 4.5, "RPBE": 5.3, "spread": 0.8}}, "at_400_C": {"easiest direction": {"r²SCAN": 11.0, "PBEsol": 11.5, "RPBE": 10.8, "spread": 0.7}, "perfect crystal": {"r²SCAN": 8.9, "PBEsol": 8.5, "RPBE": 9.0, "spread": 0.5}}}}, "structures": {"of": "O as an interstitial, at the boundary, relaxed in r²SCAN", "cell_A": [[9.5251, -4.4549, 0.0], [2.3813, 8.9099, 0.0], [0.0, 0.0, 24.8377]], "boundary_at_z_A": 12.42, "symbols": "Au Au Au Au Au Au Au Au Au Au Au Au Au Au Au Au Au Au Au Au Au Au Au Au Au Au Au Au Au Au Au Au Au Au Au Au Au Au Au Au Au Au Au Au Au Au Au Au Au Au Au Au Au Au Au Au Au Au Au Au Au Au Au Au Au Au Au Au Au Au Au Au Au Au Au Au Au Au Au Au Au Au Au Au Au Au Au Au Au Au Au Au Au Au Au Au Au Au Au Au Au Au Au Au Au Au Au Au Au Au Au Au Au Au Au Au Au Au Au Au Au Au Au Au Au Au Au Au Au Au Au Au O", "lowest_form_A": [[4.02, 5.6, 0.6], [1.84, 7.3, 1.0], [1.71, 4.18, 1.45], [-1.86, 4.18, 23.39], [0.65, 2.84, 23.84], [0.44, 5.6, 24.24], [11.16, 5.6, 0.6], [8.98, 7.3, 1.0], [8.85, 4.18, 1.45], [5.28, 4.18, 23.39], [7.79, 2.84, 23.84], [7.59, 5.6, 24.24], [8.78, 10.05, 0.6], [6.6, 11.75, 1.0], [6.47, 8.64, 1.45], [2.9, 8.64, 23.39], [5.41, 7.3, 23.84], [5.21, 10.05, 24.24], [-0.6, 5.85, 2.0], [-0.58, 3.07, 2.64], [4.2, 4.63, 3.24], [1.81, 6.19, 3.66], [1.83, 3.33, 4.24], [-0.54, 4.94, 4.81], [-0.56, 2.09, 5.39], [1.84, 8.13, 5.89], [1.85, 5.26, 6.42], [1.86, 2.39, 6.97], [-0.53, 3.98, 7.57], [4.24, 5.6, 8.12], [1.88, 7.21, 8.57], [1.89, 4.26, 9.12], [-0.52, 5.88, 9.7], [-0.49, 3.06, 10.43], [4.38, 4.76, 10.86], [1.99, 6.26, 11.18], [2.3, 3.18, 11.84], [-1.8, 3.35, 13.07], [0.49, 1.72, 13.39], [0.49, 4.71, 14.17], [2.9, 3.06, 14.56], [2.92, 5.87, 15.07], [-1.89, 4.32, 15.71], [0.53, 2.7, 16.19], [0.55, 5.6, 16.77], [2.92, 3.99, 17.28], [2.95, 6.86, 17.84], [0.56, 0.81, 18.4], [0.56, 3.65, 18.94], [0.56, 6.54, 19.46], [2.97, 4.95, 20.01], [-1.8, 3.34, 20.59], [0.58, 1.73, 21.17], [0.59, 4.64, 21.61], [2.98, 3.08, 22.2], [2.97, 5.86, 22.83], [6.56, 5.86, 2.0], [6.56, 3.07, 2.64], [11.34, 4.64, 3.23], [8.95, 6.19, 3.68], [8.97, 3.33, 4.24], [6.61, 4.95, 4.82], [6.59, 2.08, 5.39], [8.99, 8.11, 5.94], [8.99, 5.26, 6.45], [8.99, 2.39, 6.96], [6.6, 3.96, 7.58], [11.38, 5.61, 8.13], [9.04, 7.18, 8.69], [9.01, 4.26, 9.14], [6.67, 5.84, 9.72], [6.67, 3.06, 10.49], [11.51, 4.75, 10.91], [9.02, 6.03, 11.36], [9.21, 3.3, 11.82], [5.36, 3.37, 13.03], [7.59, 1.71, 13.37], [7.76, 4.73, 13.79], [10.07, 3.1, 14.47], [10.07, 5.87, 15.06], [5.32, 4.33, 15.66], [7.69, 2.75, 16.1], [7.69, 5.58, 16.68], [10.06, 3.99, 17.27], [10.07, 6.85, 17.85], [7.7, 0.82, 18.4], [7.71, 3.67, 18.89], [7.7, 6.54, 19.45], [10.11, 4.96, 20.02], [5.35, 3.34, 20.58], [7.72, 1.74, 21.17], [7.73, 4.63, 21.6], [10.12, 3.08, 22.2], [10.11, 5.86, 22.84], [4.17, 10.31, 2.0], [4.19, 7.52, 2.64], [8.95, 9.09, 3.24], [6.58, 10.64, 3.68], [6.59, 7.79, 4.25], [4.23, 9.41, 4.8], [4.21, 6.53, 5.38], [6.6, 12.57, 5.93], [6.62, 9.72, 6.45], [6.62, 6.84, 6.98], [4.24, 8.44, 7.55], [8.98, 10.04, 8.14], [6.66, 11.63, 8.72], [6.63, 8.7, 9.15], [4.26, 10.34, 9.7], [4.32, 7.58, 10.44], [9.13, 9.15, 10.88], [6.67, 10.41, 11.38], [6.85, 7.68, 11.84], [3.07, 7.86, 13.08], [5.24, 6.13, 13.4], [5.42, 9.23, 13.79], [7.65, 7.5, 14.5], [7.69, 10.32, 15.06], [2.93, 8.78, 15.68], [5.3, 7.21, 16.11], [5.32, 10.03, 16.7], [7.67, 8.44, 17.28], [7.71, 11.31, 17.82], [5.33, 5.27, 18.37], [5.32, 8.12, 18.9], [5.33, 10.99, 19.44], [7.72, 9.41, 20.01], [2.97, 7.8, 20.59], [5.34, 6.19, 21.16], [5.35, 9.09, 21.6], [7.73, 7.53, 22.2], [7.73, 10.31, 22.84], [0.79, 4.7, 12.07]], "top_of_the_easiest_route_A": [[4.02, 5.6, 0.6], [1.84, 7.3, 1.0], [1.71, 4.18, 1.45], [-1.86, 4.18, 23.39], [0.65, 2.84, 23.84], [0.44, 5.6, 24.24], [11.16, 5.6, 0.6], [8.98, 7.3, 1.0], [8.85, 4.18, 1.45], [5.28, 4.18, 23.39], [7.79, 2.84, 23.84], [7.59, 5.6, 24.24], [8.78, 10.05, 0.6], [6.6, 11.75, 1.0], [6.47, 8.64, 1.45], [2.9, 8.64, 23.39], [5.41, 7.3, 23.84], [5.21, 10.05, 24.24], [-0.6, 5.86, 2.0], [-0.59, 3.07, 2.65], [4.18, 4.64, 3.24], [1.79, 6.19, 3.68], [1.8, 3.34, 4.25], [-0.57, 4.96, 4.82], [-0.59, 2.08, 5.4], [1.8, 8.12, 5.94], [1.81, 5.27, 6.44], [1.81, 2.4, 6.99], [-0.6, 3.99, 7.56], [4.18, 5.61, 8.14], [1.82, 7.21, 8.72], [1.8, 4.31, 9.12], [-0.57, 5.87, 9.75], [-0.61, 3.08, 10.38], [4.27, 4.68, 10.88], [1.76, 6.11, 11.37], [1.85, 3.31, 11.73], [-1.67, 3.3, 13.0], [0.55, 1.68, 13.46], [0.6, 4.7, 13.88], [3.03, 2.97, 14.44], [2.96, 5.97, 15.24], [-1.8, 4.28, 15.65], [0.61, 2.77, 16.14], [0.55, 5.59, 16.71], [2.98, 3.98, 17.26], [2.98, 6.88, 17.85], [0.6, 0.84, 18.39], [0.6, 3.68, 18.9], [0.58, 6.55, 19.46], [3.0, 4.96, 20.01], [-1.77, 3.35, 20.58], [0.6, 1.74, 21.16], [0.61, 4.64, 21.6], [2.99, 3.07, 22.19], [2.98, 5.86, 22.83], [6.55, 5.86, 2.0], [6.56, 3.07, 2.64], [11.32, 4.63, 3.24], [8.94, 6.19, 3.68], [8.95, 3.34, 4.25], [6.58, 4.96, 4.82], [6.56, 2.08, 5.39], [8.94, 8.12, 5.94], [8.95, 5.27, 6.45], [8.96, 2.4, 7.0], [6.56, 3.99, 7.56], [11.32, 5.6, 8.14], [8.94, 7.21, 8.71], [8.95, 4.31, 9.14], [6.55, 5.89, 9.74], [6.6, 3.09, 10.36], [11.41, 4.76, 10.94], [8.87, 6.07, 11.38], [9.12, 3.34, 11.81], [5.62, 3.33, 12.99], [7.72, 1.62, 13.4], [7.85, 4.75, 13.86], [10.13, 3.05, 14.42], [10.13, 5.85, 15.08], [5.38, 4.3, 15.65], [7.75, 2.74, 16.09], [7.74, 5.59, 16.68], [10.1, 3.99, 17.26], [10.13, 6.86, 17.84], [7.74, 0.82, 18.37], [7.74, 3.67, 18.9], [7.74, 6.54, 19.44], [10.14, 4.96, 20.02], [5.37, 3.35, 20.58], [7.74, 1.74, 21.16], [7.74, 4.64, 21.6], [10.13, 3.08, 22.2], [10.12, 5.86, 22.83], [4.16, 10.31, 2.0], [4.18, 7.52, 2.65], [8.94, 9.09, 3.24], [6.55, 10.64, 3.68], [6.57, 7.8, 4.25], [4.2, 9.4, 4.82], [4.18, 6.54, 5.4], [6.56, 12.58, 5.94], [6.57, 9.73, 6.46], [6.58, 6.86, 6.99], [4.17, 8.44, 7.58], [8.95, 10.06, 8.14], [6.57, 11.65, 8.71], [6.57, 8.77, 9.16], [4.18, 10.3, 9.74], [4.2, 7.52, 10.44], [9.03, 9.24, 10.96], [6.49, 10.59, 11.43], [6.75, 7.83, 11.8], [3.1, 7.85, 13.03], [5.35, 6.13, 13.39], [5.44, 9.16, 13.87], [7.74, 7.51, 14.42], [7.77, 10.31, 15.05], [2.98, 8.81, 15.69], [5.4, 7.2, 16.12], [5.37, 10.06, 16.67], [7.74, 8.45, 17.26], [7.76, 11.32, 17.82], [5.36, 5.28, 18.36], [5.37, 8.14, 18.88], [5.36, 11.0, 19.44], [7.76, 9.41, 20.01], [2.99, 7.8, 20.58], [5.36, 6.2, 21.14], [5.37, 9.09, 21.6], [7.75, 7.53, 22.19], [7.74, 10.32, 22.83], [3.2, 4.98, 13.23]]}, "run_times": ["search for forms and paths on the learned potential PET-MAD, 18 runs (108 to 133 atoms): 2 to 365 s each on 8 vCPUs (AMD EPYC, Intel Xeon).", "search for forms and paths on the learned potential PET-MAD (133 atoms): 1,889 s on 16 vCPUs (Intel Xeon).", "force constants on the learned potential PET-MAD, from which DFT's optimiser starts, 15 runs (132 to 133 atoms): 34 to 90 s each on 8 vCPUs (AMD EPYC, Intel Xeon).", "r²SCAN relaxations of forms, paths and saddles in the DFT code, 26 runs (109 to 133 atoms): 175 to 3,113 s each on 16 vCPUs (AMD EPYC, AMD EPYC 9755, Intel Xeon, Intel Xeon 6975P-C, Intel Xeon Platinum 8488C).", "r²SCAN single point, with a search for lower electronic states, in the DFT code, 3 runs (108 to 132 atoms): 383 to 1,181 s each on 16 vCPUs (AMD EPYC 9755, Intel Xeon 6975P-C).", "PBEsol stresses of the perfect crystal, for its lattice, in the DFT code (1 atoms): 5 s on 16 vCPUs (AMD EPYC).", "PBEsol single point, with a search for lower electronic states, in the DFT code, 2 runs (108 to 132 atoms): 164 to 634 s each on 16 vCPUs (Intel Xeon 6975P-C).", "RPBE stresses of the perfect crystal, for its lattice, in the DFT code (1 atoms): 8 s on 16 vCPUs (AMD EPYC).", "RPBE single point, with a search for lower electronic states, in the DFT code, 2 runs (108 to 132 atoms): 432 to 727 s each on 16 vCPUs (Intel Xeon 6975P-C, Intel Xeon Platinum 8124M).", "r²SCAN relaxations of forms, paths and saddles in the DFT code, 5 runs (133 atoms): 16 to 92 s each on one H100.", "r²SCAN single point, with a search for lower electronic states, in the DFT code, 12 runs (108 to 133 atoms): 43 to 55 s each on one H100.", "PBEsol single point, with a search for lower electronic states, in the DFT code, 8 runs (108 to 133 atoms): 25 to 32 s each on one H100.", "RPBE single point, with a search for lower electronic states, in the DFT code, 8 runs (108 to 133 atoms): 16 to 31 s each on one H100.", "r²SCAN relaxations of forms, paths and saddles in the DFT code (108 atoms): 363 s on 8 vCPUs (Intel Xeon)."]}